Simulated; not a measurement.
{"property": "local vibrational modes of a defect", "host": "monoclinic HfO₂", "formula": "HfO2", "defect": "Sn on a site of Hf paired with an interstitial O", "symbol": "Sn_Hf–O_i", "charge": "+2", "space_group_of_the_host": "P2_1/c", "series": ["Local modes of an interstitial O paired with another defect, in monoclinic HfO₂", "Local modes of Sn_Hf–O_i in monoclinic HfO₂, by charge", "Local modes of Sn_Hf–O_i(+2) across hosts"], "method": "Every value is calculated by DFT, and not measured, in the plane-wave PAW program VASP 6.6.1, and is in the meta-GGA r²SCAN unless it's under another method's name. The cell has 96 sites, on the lattice of r²SCAN in our DFT code, with one mean-value k-point, a cutoff of 500 eV and the PAW files Hf_sv_GW, O_GW_new and Sn_d. Its charge has a uniform background, and its forces no correction for that. Each run began with a rough one in PBEsol, from neutral atoms, whose mismatch in charge can set off a BRMIX warning there. The form and spin that it starts from were the lowest at this charge in HSE06, in a search of many sites, shapes and spins in our DFT code, on an earlier build, in which this charge is stable for some Fermi levels. That leaves out states whose carrier spreads into the host's bands. Such a search misses a lower form in about 4% of cases. r²SCAN relaxed that start, and moved the light atom (O#1) by ±0.02 Å along three axes. The other force constants began as the perfect supercell's in r²SCAN, with guessed springs for new bonds. Those that a local mode needs were then calculated, by further moves along it, until at least 95% of it lay along calculated moves. That analysis is by our own code. To compare methods, the screened hybrid HSE06 and the GGAs PBEsol and RPBE were each set to relax the defect in that cell, and to move it there along the highest of those modes, up to three (only the highest of a degenerate set), allowing for a small change in their shape. All keep that one lattice. Each method's own would change its values. There is no dispersion term, spin–orbit coupling, temperature or zero-point expansion of the lattice.", "lab_check": "For modes of heavier atoms, r²SCAN passed a check against 45 measured lines in semiconductors, with none in an oxide. It found no mode for one. Its harmonic values of the rest were 2.0% off on average and 9% at worst, and its changes between defects in one host were 8% off, with the right sign in 269 of the 270 that were over 3%. HSE06 was about 2% off, and PBEsol and RPBE 3 to 4% too low. Over both H and heavier atoms, 45 isotope shifts were 4.6% off. Most of the measured lines were read in abstracts, reviews and tables, and no mode in a gap of the host's bands was among them.", "known_error": "In 95 defects in oxides, nitrides and other crystals with wide gaps, a cell of about twice this size changed local modes by 0.5% on average and 2.6% at most, but for one that relaxed otherwise. A 2×2×2 k-mesh changed those of about 120 defects by 0.2% on average and 3% at most. Harder PAW files at 950 eV changed 115 defects' modes by 0.5% on average and 7% at most. Moving every atom changed three defects' by at most 0.2%. A mode near a band's edge can count as local in one cell and not in another, and one can be missed if it's weakly localised, above all in a gap, or if it lies mostly on a displaced neighbour. Under 1,000 cm⁻¹ HSE06's values, which come from its forces, are now and then rough. ", "definitions": "A local mode here lies outside the perfect crystal's phonon bands (over 1% above their top, or in a gap and 2.5% clear of them), and has at least 30% of its kinetic energy on the light atoms and their neighbours. The defect's other atoms may have modes of their own, which are given apart, and only where they were calculated and lie over 2% above the bands. The point group is that of the atoms within about 3 Å of the defect, to 0.05 Å. Modes that it makes degenerate are given as one, at their mean, since the cell's shape and its k-points can split them, and can lower the point group too. Wavenumbers are harmonic unless they're called anharmonic, and are for each element's commonest isotope. Whether a mode shows in infrared absorption or Raman scattering isn't calculated. A light atom's force constants and own wavenumbers are with every other atom held, along its three principal axes, and aren't lines of a spectrum. Its quartiles are those of the wavenumbers among which its kinetic energy along that axis is shared once all atoms move. Inside the host's bands these are rough, since they rest mostly on the perfect crystal's force constants, and are no sharp lines. A small v is a vacancy.", "structure_in_r²SCAN": {"shape": "One O lies between the sites, with 2 O at 1.45 to 1.51 Å and 2 Hf at 2.25 to 2.62 Å. One Sn lies on a 7-fold site of Hf, with 7 O at 2.04 to 2.45 Å. Those two atoms are 3.04 Å apart.", "point_group": "C1", "atoms_Å": {"O#1": "0.000 0.000 0.000", "O#2": "0.315 1.340 -0.454", "O#3": "-0.040 -0.927 -1.192", "Hf#4": "1.947 -0.036 -1.133", "Hf#5": "-1.649 -0.403 1.994", "Sn#6": "1.248 2.249 1.622"}, "largest_force_left_eV/Å": 0.006}, "electrons_in_r²SCAN": {"net_spin_μB": 0, "least_gap_within_one_spin_at_the_k_point_eV": 2.81, "energies_of_other_net_spins_above_it_unrelaxed_eV": {"2 μB": 2.94}}, "top_of_the_host's_phonon_bands_in_r²SCAN": "820 cm⁻¹, from the force constants of a perfect cell of 144 sites. Those lack the long-range field of the longest longitudinal optical waves, which may lie higher, or in a gap. Without that field a gap among the optical bands can also close, and a mode in it then isn't listed.", "local_modes": [{"r²SCAN_wavenumber_cm⁻¹": 836, "degeneracy": 1, "lies": "2% above the host's phonon bands, but so near them that the longest longitudinal optical waves, which the cell lacks, may reach it", "shares_of_its_kinetic_energy": {"O#1": 0.48, "O#2": 0.34, "O#3": 0.14}, "moves_for_a_longest_of_1": {"O#1": "-0.22 -0.49 0.84", "O#2": "-0.05 0.71 -0.44", "O#3": "-0.03 -0.06 -0.53"}, "changes_of_bonds_with_those_moves": {"O#1–O#2": 1.55, "O#1–O#3": 0.81, "O#1–Hf#4": 0.62, "O#1–Hf#5": -0.86}, "isotopes_in_r²SCAN": [{"change": "¹⁸O in place of ¹⁶O at O#1", "no_value": "It then mixes with other modes, or no longer counts as local."}, {"change": "¹⁸O in place of ¹⁶O at O#2", "no_value": "It then mixes with other modes, or no longer counts as local."}], "by_method_cm⁻¹": {"r²SCAN": 836, "HSE06": 960, "PBEsol": 843, "RPBE": 791}, "methods'_range_as_%_of_their_mean": 19.8}], "light_atoms_in_r²SCAN": [{"atom": "O#1", "neighbours_Å": {"O#2": 1.449, "O#3": 1.511, "Hf#4": 2.253, "Hf#5": 2.618}, "principal_axes": [{"axis": "0.27 0.37 -0.89", "force_constant_eV/Å²": 23.7, "own_wavenumber_cm⁻¹": 635, "quartiles_cm⁻¹": [290, 670, 840]}, {"axis": "0.15 -0.93 -0.34", "force_constant_eV/Å²": 14.2, "own_wavenumber_cm⁻¹": 492, "quartiles_cm⁻¹": [380, 480, 550]}, {"axis": "0.95 0.04 0.31", "force_constant_eV/Å²": 7.2, "own_wavenumber_cm⁻¹": 350, "quartiles_cm⁻¹": [290, 300, 380]}]}], "bonds_by_method_Å": {"O#1–O#2": {"r²SCAN": 1.449, "HSE06": 1.418, "PBEsol": 1.419, "RPBE": 1.456}}, "host_crystal": {"primitive_cell_Å": ["5.1136 0.0000 -0.0068", "0.0000 5.1816 0.0000", "-0.8647 0.0000 5.2237"], "supercell_matrices": {"96 sites": [[0, 0, -2], [2, 0, 1], [-1, -2, 0]]}}, "run_times": ["r²SCAN relaxation, force constants and local modes, in VASP, in the small cell (97 atoms): 3,703 s on 16 vCPUs (AMD EPYC).", "HSE06 relaxation and displacements, in VASP, in the small cell (97 atoms): 2,559 s on 32 vCPUs (AMD EPYC).", "PBEsol relaxation and displacements, in VASP, in the small cell (97 atoms): 3,195 s on 16 vCPUs (Intel Xeon).", "RPBE relaxation and displacements, in VASP, in the small cell (97 atoms): 869 s on 16 vCPUs (Intel Xeon).", "r²SCAN single point at another spin, in VASP, in the small cell (97 atoms): 371 s on 32 vCPUs (Intel Xeon)."]}